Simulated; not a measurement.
{"series": "A free film of wurtzite (P6₃mc) GaN with (0001) faces, 6 layers of cations thick, in a 2×2 cell, at its crystal's own lattice, with n × (OH⁻ added on the polarisation's positive face and H⁺ added on its negative one) in the cell", "what_changes": "the number n", "about": "These values are gathered from the members' own records, and the series may have further members that aren't given here. A pair of members is compared in the methods that have both. The methods disagree on it if two put it in opposite orders, each by more than any stated margin, and it's otherwise too close to tell if one is within that margin. Signs are counted likewise. A percentage is null where the mean size is within the margin. Agreement between methods doesn't show that they're right.", "quantities": [{"quantity": "the film's energy over the compound's usual crystal, against free H2O at 0 K, in meV per cation", "methods_and_checks": ["Single points, in VASP unless another code is named, on r²SCAN+rVV10 structures that the learned potential PET-MAD searched, at 0 K with static nuclei. One-shot HSE06 is HSE06's energy and levels on r²SCAN+rVV10's orbitals, without self-consistency. It hasn't been checked against measurements. A search with twice the effort, from another seed, found a lower form, by over 0.02 J/m², in 3 of 34 films with an ending or moved ions that keep their phase. The largest gain was 0.09 J/m², or 8% of their mean surface energy. The records give the forms so found, but a film with no such start may have missed as much."], "members": [{"member": "n = 1", "note": "A film that we count as having left this phase is 0.36 J/m² lower in r²SCAN+rVV10. Its faces have over 11 μC/cm² of uncancelled charge. The gap of the film is closed in r²SCAN+rVV10, so electrons may have moved between its faces or into empty states. Its k-mesh is then too coarse, so its energies and the vacuum's step are unsure, and no band edge is given. A triplet of the film lies 0.46 eV lower in r²SCAN+rVV10. The values are those without spin. Any faces with which it leaves its phase are passed over, so its faces needn't be those that it has at other thicknesses.", "r²SCAN+rVV10": 428.7, "r²SCAN": 394.7, "PBEsol": 372.3, "LDA": 385.4}, {"member": "n = 2", "note": "Its faces have over 11 μC/cm² of uncancelled charge. The gap of the film is closed in r²SCAN+rVV10, so electrons may have moved between its faces or into empty states. Its k-mesh is then too coarse, so its energies and the vacuum's step are unsure, and no band edge is given.", "r²SCAN+rVV10": 220.3, "r²SCAN": 191.8, "PBEsol": 184.2, "LDA": 181.7}, {"member": "n = 3", "r²SCAN+rVV10": 58.0, "r²SCAN": 34.3, "PBEsol": 43.9, "LDA": 29.4, "one-shot HSE06": 53.2}, {"member": "n = 4", "note": "Its faces have over 11 μC/cm² of uncancelled charge. The relaxation of the film didn't fully settle, and a force of 0.02 eV/Å is left. The gap of the film is closed in r²SCAN+rVV10, so electrons may have moved between its faces or into empty states. Its k-mesh is then too coarse, so its energies and the vacuum's step are unsure, and no band edge is given.", "r²SCAN+rVV10": 38.3, "r²SCAN": 22.4, "PBEsol": 35.0, "LDA": 5.8}], "agreement": {"margin": 3.0, "all methods": {"on_each_member's_sign": {"agree": 4, "disagree": 0}, "on_each_pair's_order": {"agree": 6, "disagree": 0}}, "r²SCAN against r²SCAN+rVV10": {"on_each_member's_sign": {"agree": 4, "disagree": 0}, "on_each_pair's_order": {"agree": 6, "disagree": 0}, "mean_difference": -25.5, "mean_absolute_difference_as_percent_of_the_mean_size": 13.7, "mean_absolute_difference_in_changes_between_members_as_percent_of_their_mean_size": 4.4}, "PBEsol against r²SCAN+rVV10": {"on_each_member's_sign": {"agree": 4, "disagree": 0}, "on_each_pair's_order": {"agree": 6, "disagree": 0}, "mean_difference": -27.5, "mean_absolute_difference_as_percent_of_the_mean_size": 14.7, "mean_absolute_difference_in_changes_between_members_as_percent_of_their_mean_size": 13.6}, "LDA against r²SCAN+rVV10": {"on_each_member's_sign": {"agree": 4, "disagree": 0}, "on_each_pair's_order": {"agree": 6, "disagree": 0}, "mean_difference": -35.8, "mean_absolute_difference_as_percent_of_the_mean_size": 19.2, "mean_absolute_difference_in_changes_between_members_as_percent_of_their_mean_size": 3.8}}}, {"quantity": "the energy of the change from the bare film, against free H2O at 0 K, in eV for each pair of charges", "methods_and_checks": ["Single points, in VASP unless another code is named, on r²SCAN+rVV10 structures that the learned potential PET-MAD searched, at 0 K with static nuclei. One-shot HSE06 is HSE06's energy and levels on r²SCAN+rVV10's orbitals, without self-consistency. It hasn't been checked against measurements. A search with twice the effort, from another seed, found a lower form, by over 0.02 J/m², in 3 of 34 films with an ending or moved ions that keep their phase. The largest gain was 0.09 J/m², or 8% of their mean surface energy. The records give the forms so found, but a film with no such start may have missed as much."], "members": [{"member": "n = 1", "note": "A film that we count as having left this phase is 0.36 J/m² lower in r²SCAN+rVV10. Its faces have over 11 μC/cm² of uncancelled charge. The gap of the film is closed in r²SCAN+rVV10, so electrons may have moved between its faces or into empty states. Its k-mesh is then too coarse, so its energies and the vacuum's step are unsure, and no band edge is given. A triplet of the film lies 0.46 eV lower in r²SCAN+rVV10. The values are those without spin. Any faces with which it leaves its phase are passed over, so its faces needn't be those that it has at other thicknesses.", "r²SCAN+rVV10": -5.088, "r²SCAN": -4.984, "PBEsol": -4.591, "LDA": -4.885}, {"member": "n = 2", "note": "Its faces have over 11 μC/cm² of uncancelled charge. The gap of the film is closed in r²SCAN+rVV10, so electrons may have moved between its faces or into empty states. Its k-mesh is then too coarse, so its energies and the vacuum's step are unsure, and no band edge is given.", "r²SCAN+rVV10": -5.045, "r²SCAN": -4.927, "PBEsol": -4.554, "LDA": -4.886}, {"member": "n = 3", "r²SCAN+rVV10": -4.662, "r²SCAN": -4.545, "PBEsol": -4.157, "LDA": -4.476}, {"member": "n = 4", "note": "Its faces have over 11 μC/cm² of uncancelled charge. The relaxation of the film didn't fully settle, and a force of 0.02 eV/Å is left. The gap of the film is closed in r²SCAN+rVV10, so electrons may have moved between its faces or into empty states. Its k-mesh is then too coarse, so its energies and the vacuum's step are unsure, and no band edge is given.", "r²SCAN+rVV10": -3.615, "r²SCAN": -3.48, "PBEsol": -3.172, "LDA": -3.498}], "agreement": {"margin": 0.03, "all methods": {"on_each_member's_sign": {"agree": 4, "disagree": 0}, "on_each_pair's_order": {"agree": 5, "disagree": 0, "too_close_to_tell": 1}}, "r²SCAN against r²SCAN+rVV10": {"on_each_member's_sign": {"agree": 4, "disagree": 0}, "on_each_pair's_order": {"agree": 6, "disagree": 0}, "mean_difference": 0.119, "mean_absolute_difference_as_percent_of_the_mean_size": 2.6, "mean_absolute_difference_in_changes_between_members_as_percent_of_their_mean_size": 2.0}, "PBEsol against r²SCAN+rVV10": {"on_each_member's_sign": {"agree": 4, "disagree": 0}, "on_each_pair's_order": {"agree": 6, "disagree": 0}, "mean_difference": 0.484, "mean_absolute_difference_as_percent_of_the_mean_size": 10.5, "mean_absolute_difference_in_changes_between_members_as_percent_of_their_mean_size": 4.0}, "LDA against r²SCAN+rVV10": {"on_each_member's_sign": {"agree": 4, "disagree": 0}, "on_each_pair's_order": {"agree": 5, "disagree": 0, "too_close_to_tell": 1}, "mean_difference": 0.166, "mean_absolute_difference_as_percent_of_the_mean_size": 3.6, "mean_absolute_difference_in_changes_between_members_as_percent_of_their_mean_size": 5.9}}}, {"quantity": "the vacuum's level beside the polarisation's negative face, over that beside its positive one, in eV", "methods_and_checks": ["Single points, in VASP unless another code is named, on r²SCAN+rVV10 structures that the learned potential PET-MAD searched, at 0 K with static nuclei. One-shot HSE06 is HSE06's energy and levels on r²SCAN+rVV10's orbitals, without self-consistency. It hasn't been checked against measurements. A search with twice the effort, from another seed, found a lower form, by over 0.02 J/m², in 3 of 34 films with an ending or moved ions that keep their phase. The largest gain was 0.09 J/m², or 8% of their mean surface energy. The records give the forms so found, but a film with no such start may have missed as much. With hydrogen on the faces, the levels depend on which of several nearly tied arrangements is lowest. In 33 of our first 94 watered films with several forms, those within 0.1 eV of each other differed by over 0.5 eV in the vacuum's step, and by up to 1.9 eV, or 30% of an ionisation energy."], "members": [{"member": "n = 1", "note": "A film that we count as having left this phase is 0.36 J/m² lower in r²SCAN+rVV10. Its faces have over 11 μC/cm² of uncancelled charge. The gap of the film is closed in r²SCAN+rVV10, so electrons may have moved between its faces or into empty states. Its k-mesh is then too coarse, so its energies and the vacuum's step are unsure, and no band edge is given. A triplet of the film lies 0.46 eV lower in r²SCAN+rVV10. The values are those without spin. Any faces with which it leaves its phase are passed over, so its faces needn't be those that it has at other thicknesses.", "r²SCAN+rVV10": 2.32, "r²SCAN": 2.36, "PBEsol": 2.25, "LDA": 2.29}, {"member": "n = 2", "note": "Its faces have over 11 μC/cm² of uncancelled charge. The gap of the film is closed in r²SCAN+rVV10, so electrons may have moved between its faces or into empty states. Its k-mesh is then too coarse, so its energies and the vacuum's step are unsure, and no band edge is given.", "r²SCAN+rVV10": 3.01, "r²SCAN": 3.06, "PBEsol": 2.67, "LDA": 2.62}, {"member": "n = 3", "r²SCAN+rVV10": -0.86, "r²SCAN": -0.88, "PBEsol": -0.85, "LDA": -0.85}, {"member": "n = 4", "note": "Its faces have over 11 μC/cm² of uncancelled charge. The relaxation of the film didn't fully settle, and a force of 0.02 eV/Å is left. The gap of the film is closed in r²SCAN+rVV10, so electrons may have moved between its faces or into empty states. Its k-mesh is then too coarse, so its energies and the vacuum's step are unsure, and no band edge is given.", "r²SCAN+rVV10": -2.38, "r²SCAN": -2.51, "PBEsol": -2.23, "LDA": -2.27}], "agreement": {"margin": 0.05, "all methods": {"on_each_member's_sign": {"agree": 4, "disagree": 0}, "on_each_pair's_order": {"agree": 6, "disagree": 0}}, "r²SCAN against r²SCAN+rVV10": {"on_each_member's_sign": {"agree": 4, "disagree": 0}, "on_each_pair's_order": {"agree": 6, "disagree": 0}, "mean_difference": -0.015, "mean_absolute_difference_as_percent_of_the_mean_size": 2.8, "mean_absolute_difference_in_changes_between_members_as_percent_of_their_mean_size": 3.1}, "PBEsol against r²SCAN+rVV10": {"on_each_member's_sign": {"agree": 4, "disagree": 0}, "on_each_pair's_order": {"agree": 6, "disagree": 0}, "mean_difference": -0.0625, "mean_absolute_difference_as_percent_of_the_mean_size": 6.7, "mean_absolute_difference_in_changes_between_members_as_percent_of_their_mean_size": 8.0}, "LDA against r²SCAN+rVV10": {"on_each_member's_sign": {"agree": 4, "disagree": 0}, "on_each_pair's_order": {"agree": 6, "disagree": 0}, "mean_difference": -0.075, "mean_absolute_difference_as_percent_of_the_mean_size": 6.3, "mean_absolute_difference_in_changes_between_members_as_percent_of_their_mean_size": 8.0}}}, {"quantity": "the polar shift in the film's middle, as a percentage of the crystal's", "methods_and_checks": ["Single points, in VASP unless another code is named, on r²SCAN+rVV10 structures that the learned potential PET-MAD searched, at 0 K with static nuclei. One-shot HSE06 is HSE06's energy and levels on r²SCAN+rVV10's orbitals, without self-consistency. It hasn't been checked against measurements. A search with twice the effort, from another seed, found a lower form, by over 0.02 J/m², in 3 of 34 films with an ending or moved ions that keep their phase. The largest gain was 0.09 J/m², or 8% of their mean surface energy. The records give the forms so found, but a film with no such start may have missed as much. With hydrogen on the faces, the levels depend on which of several nearly tied arrangements is lowest. In 33 of our first 94 watered films with several forms, those within 0.1 eV of each other differed by over 0.5 eV in the vacuum's step, and by up to 1.9 eV, or 30% of an ionisation energy."], "members": [{"member": "n = 1", "note": "A film that we count as having left this phase is 0.36 J/m² lower in r²SCAN+rVV10. Its faces have over 11 μC/cm² of uncancelled charge. The gap of the film is closed in r²SCAN+rVV10, so electrons may have moved between its faces or into empty states. Its k-mesh is then too coarse, so its energies and the vacuum's step are unsure, and no band edge is given. A triplet of the film lies 0.46 eV lower in r²SCAN+rVV10. The values are those without spin. Any faces with which it leaves its phase are passed over, so its faces needn't be those that it has at other thicknesses.", "r²SCAN+rVV10": 90.0}, {"member": "n = 2", "note": "Its faces have over 11 μC/cm² of uncancelled charge. The gap of the film is closed in r²SCAN+rVV10, so electrons may have moved between its faces or into empty states. Its k-mesh is then too coarse, so its energies and the vacuum's step are unsure, and no band edge is given.", "r²SCAN+rVV10": 86.0}, {"member": "n = 3", "r²SCAN+rVV10": 101.0}, {"member": "n = 4", "note": "Its faces have over 11 μC/cm² of uncancelled charge. The relaxation of the film didn't fully settle, and a force of 0.02 eV/Å is left. The gap of the film is closed in r²SCAN+rVV10, so electrons may have moved between its faces or into empty states. Its k-mesh is then too coarse, so its energies and the vacuum's step are unsure, and no band edge is given.", "r²SCAN+rVV10": 110.0}]}]}